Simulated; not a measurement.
{"formula": "Y4AlSn3", "space_group": "Pmm2", "property": "plasma frequency and Fermi velocity", "method": {"name": "r²SCAN", "program": "The DFT code and BoltzTraP2 26.3.1", "known_error": "In our tests on 28 metals, its plasma frequencies missed the measured ones by 13% in the median and were mostly too high, most of all in the magnets Fe and FeSn, at 1.7 and 2.6 times the measured."}, "notes": ["BoltzTraP2 interpolated the bands from 1144 irreducible k-points. The sums over the Fermi surface are at 300 K, without spin–orbit coupling. The plasma frequency is Drude's, unscreened. All electrons are taken to have one mean free path λ, which isn't calculated. Correlations that make electrons heavier are left out."], "structure": {"cell": {"a": 4.228, "b": 4.509, "c": 11.322}, "sites": [["Y", "1a", 0, 0, 0], ["Y", "1b", 0, 0.5, 0.5095], ["Y", "1c", 0.5, 0, 0.28], ["Y", "1d", 0.5, 0.5, 0.7779], ["Al", "1a", 0, 0, 0.7248], ["Sn", "1b", 0, 0.5, 0.2363], ["Sn", "1c", 0.5, 0, 0.5622], ["Sn", "1d", 0.5, 0.5, 0.0516]], "relaxed_in": "r²SCAN", "starting_structure": "a guess, made by putting other elements into a known structure and scaling its cell"}, "values": {"plasma_frequency_eV": 3.17, "rms_fermi_velocity_1e5_m_per_s": 4.28, "resistivity_times_mean_free_path_1e-16_ohm_m2": 21.7, "lowest_plasma_frequency_eV": 1.86, "highest_plasma_frequency_eV": 4.64, "resistivity_times_mean_free_path_along_best_axis_1e-16_ohm_m2": 10.0, "resistivity_times_mean_free_path_along_worst_axis_1e-16_ohm_m2": 63.5}, "ground_state": {"method": "r²SCAN", "program": "dft", "energy_above_hull_meV_per_atom": 44, "magnetic_order": "none"}, "notes_on_the_results": {"notes": ["The plasma frequency is 4.64 eV along a, 2.26 along c and 1.86 along b, with a root mean square of 3.17. On their own k-mesh, these sums have 0.57 states per eV and atom at the Fermi level.", "The resistivity times λ is 10.0 × 10⁻¹⁶ Ω m² along a, 44.1 along c and 63.5 along b, with a harmonic mean of 21.7."]}, "run_times": {"this_property": ["r²SCAN single point with band energies (8 atoms, 200 k-points, bands at 72 k-points): 24 s on 4 vCPUs (AMD EPYC).", "r²SCAN single point with band energies, 6 runs (8 atoms, 200 k-points): from 18 s (bands at 440 k-points) to 38 s (bands at 1,144 k-points) on 16 vCPUs (AMD EPYC), summing to 2.4 min.", "BoltzTraP2, band interpolation and Boltzmann transport, 4 runs (8 atoms, 6 bands): from 3 s (72 irreducible k-points) to 8 s (1,144 irreducible k-points) on 4 vCPUs (AMD EPYC), summing to 18 s.", "Together these used 41 vCPU-minutes."]}}